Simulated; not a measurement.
{"formula": "Ca(AsF6)2", "space_group": "I-42d", "property": "Bader charges", "method": {"name": "r²SCAN, with Bader's analysis of the density", "program": "our DFT code", "known_error": "In our tests on over 100 crystals, our DFT code's and VASP's mean charges of an element differed by 0.01 e in the median, and by about 0.3 e at most, in perchlorates, where our DFT code's match a calculation with all the electrons."}, "notes": ["Sites are numbered by element in the order of the structure's list, and are given only where an element's atoms differ by 0.05 e or more.", "A Bader charge is not an oxidation state: in a salt it's usually smaller, and in an alloy it also counts how the atoms share the space.", "Our own script averages the atoms' charges, and gives any maximum of the density on a bond between two like atoms of a non-metal or metalloid to those atoms.", "The remaining notes are on the crystal's structure and ground state.", "The gap of a halide in r²SCAN is typically 25 to 35% too narrow, by our tests."], "caution": "The crystal's structure or ground state is in some doubt; see the notes after the results.", "structure": {"cell": {"a": 7.779, "c": 15.618}, "sites": [["Ca", "4a", 0, 0, 0], ["As", "8c", 0, 0, 0.2197], ["F", "16e", 0.0413, 0.1459, 0.8643], ["F", "16e", 0.0454, 0.1538, 0.7069], ["F", "16e", 0.063, 0.2186, 0.2165]], "relaxed_in": "r²SCAN", "starting_structure": "a guess, made by putting other elements into another crystal's structure, and relaxing or resizing it with learned potentials"}, "values": {"mean_charges_e": {"Ca": 1.74, "As": 3.27, "F": -0.69}, "charges_of_unlike_sites_e": {"F1": -0.7, "F2": -0.65, "F3": -0.72}, "mean_basin_volumes_Å3": {"Ca": 11.5, "As": 5.0, "F": 15.1}}, "ground_state": {"method": "r²SCAN", "program": "our DFT code", "energy_above_hull_meV_per_atom": 0, "magnetic_order": "none"}, "notes_on_the_results": {"notes": ["The basins leave out 14% of the cell, where the density is under 0.001 electrons per bohr³.", "The remaining notes are on the crystal's structure and ground state.", "Learned potentials relaxed some other structures of this formula and put them higher, and DFT didn't calculate them, so one may still be lower."]}, "run_times": {"this_property": ["Our DFT code, r²SCAN single point with Bader charges (30 atoms, 75 k-points): 76 s on 4 vCPUs (Intel Xeon)."]}}